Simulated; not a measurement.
{"formula": "Sm2O2(CO3)", "space_group": "Cmcm", "property": "effective masses", "method": {"name": "r²SCAN without spin–orbit coupling or phonons, as the bare bands' conductivity masses, averaged over each edge's carriers at 300 K", "program": "Our DFT code and BoltzTraP2 26.3.1", "known_error": "We have no test with 4f electrons in the core, and in our tests against HSE06 with spin–orbit coupling, r²SCAN's mean masses were 8% off for the electrons of 12 semiconductors and 13% off for the holes of nine, which were mostly too light."}, "notes": ["A carrier's mass is the harmonic mean over directions.", "The distance to the next band is the least at one k-point, among the states within 0.1 eV of the edge.", "Real 4f levels, which are left out, can lie within the gap, and then take the place of a band edge.", "Coordinates of k are in the reciprocal axes of the conventional cell.", "The remaining notes are on the crystal's structure and ground state.", "Sm is calculated as trivalent, with its 4f electrons held in the core, so their moment and levels are left out. Its PAW file is pslibrary's, regenerated with an added f projector that was set by agreement with VASP.", "Sm's empty 4f level may really lie below the conduction band, and narrow the gap.", "The gap in r²SCAN is usually too narrow, unless a real 4f level lies inside it."], "values": {"electron_mass_mₑ": 1.0, "electron_masses_by_direction_mₑ": {"along a": 0.77, "along b": 0.82, "along c": 2.5}, "electron_density_of_states_mass_mₑ": 1.8, "effective_density_of_conduction_states_at_300_K_per_cm3": 5.9e+19, "conduction_bottom_at": "near k = (0.3, 1, 0)", "distance_to_the_next_conduction_band_eV": 0.0, "hole_mass_mₑ": 1.8, "hole_masses_by_direction_mₑ": {"along c": 1.1, "along b": 2.2, "along a": 3.1}, "hole_density_of_states_mass_mₑ": 3.0, "effective_density_of_valence_states_at_300_K_per_cm3": 1.3e+20, "valence_top_at": "near k = (0.3, 1, 0)", "distance_to_the_next_valence_band_eV": 0.06}, "structure": {"cell": {"a": 3.863, "b": 6.961, "c": 15.445}, "sites": [["Sm", "8f", 0, 0.1648, 0.0944], ["C", "4c", 0, 0.4274, 0.25], ["O", "4c", 0, 0.2449, 0.25], ["O", "8f", 0, 0.1641, 0.5578], ["O", "8f", 0, 0.4852, 0.6763]], "relaxed_in": "r²SCAN", "starting_structure": "a guess, made by putting other elements into another crystal's structure, and relaxing or resizing it with learned potentials"}, "ground_state": {"method": "r²SCAN", "program": "our DFT code", "energy_above_hull_meV_per_atom": 0, "magnetic_order_without_4f_moments": "none"}, "run_times": {"this_property": ["Our DFT code, r²SCAN single point with band energies, 5 runs (16 atoms, 48 k-points): from 5 s (bands at 68 k-points) to 17 s (bands at 208 k-points) on 16 vCPUs, summing to 57 s.", "Our DFT code, r²SCAN single point with band energies (16 atoms, 48 k-points, bands at 2 k-points): 10 s on 4 vCPUs (Intel Xeon).", "BoltzTraP2, band interpolation and Boltzmann transport (16 atoms, 6 bands, 505 irreducible k-points): 11 s on 4 vCPUs (AMD EPYC).", "Together these used 17 vCPU-minutes."]}}